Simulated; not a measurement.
{"formula": "NdSb5O12", "space_group": "R-3m", "property": "effective masses", "method": {"name": "r²SCAN without spin–orbit coupling or phonons, as the bare bands' conductivity masses, averaged over each edge's carriers at 300 K", "program": "Our DFT code and BoltzTraP2 26.3.1", "known_error": "We have no test with 4f electrons in the core, and in our tests against HSE06 with spin–orbit coupling, r²SCAN's mean masses were 8% off for the electrons of 12 semiconductors and 13% off for the holes of nine, which were mostly too light."}, "notes": ["A carrier's mass is the harmonic mean over directions.", "The distance to the next band is the least at one k-point, among the states within 0.1 eV of the edge.", "Real 4f levels, which are left out, can lie within the gap, and then take the place of a band edge.", "Coordinates of k are in the reciprocal axes of the conventional cell.", "The remaining notes are on the crystal's structure and ground state.", "Nd is calculated as trivalent, with its 4f electrons held in the core, so their moment and levels are left out. Its PAW file is pslibrary's, regenerated with an added f projector that was set by agreement with VASP.", "The gap in r²SCAN is usually too narrow, but the 4f levels that are left out, above all Pr's and Tb's, can really lie inside a wide gap, and make the real one narrower still.", "The ground state's values with spin–orbit coupling are our DFT code's without it, plus the changes that VASP finds in r²SCAN, since our DFT code can't add it with our PAW files that hold 4f electrons in the core."], "values": {"electron_mass_mₑ": 1.4, "electron_masses_by_direction_mₑ": {"in the ab plane": 1.3, "along c": 1.8}, "electron_density_of_states_mass_mₑ": 3.6, "effective_density_of_conduction_states_at_300_K_per_cm3": 1.7e+20, "conduction_bottom_at": "zone-boundary point k = (0.5, 0, 0.5)", "distance_to_the_next_conduction_band_eV": 1.0, "hole_mass_mₑ": 2.1, "hole_masses_by_direction_mₑ": {"in the ab plane": 1.6, "along c": 5.7}, "hole_density_of_states_mass_mₑ": 7.1, "effective_density_of_valence_states_at_300_K_per_cm3": 4.7e+20, "valence_top_at": "zone-boundary point k = (0, 0.5, 1)", "distance_to_the_next_valence_band_eV": 0.06}, "structure": {"cell": {"a": 7.292, "c": 16.309}, "sites": [["Nd", "3a", 0, 0, 0], ["Sb", "6c", 0, 0, 0.3502], ["Sb", "9d", 0.5, 0, 0.5], ["O", "18h", 0.1244, 0.8756, 0.1325], ["O", "18h", 0.132, 0.868, 0.7152]], "relaxed_in": "r²SCAN", "starting_structure": "a guess, made by putting other elements into another crystal's structure, and relaxing or resizing it with learned potentials"}, "ground_state": {"method": "r²SCAN", "program": "our DFT code", "energy_above_hull_meV_per_atom": 0, "magnetic_order_without_4f_moments": "none"}, "run_times": {"this_property": ["Our DFT code, r²SCAN single point with band energies (18 atoms, 50 k-points, bands at 32 k-points): 22 s on 4 vCPUs (Intel Xeon).", "Our DFT code, r²SCAN single point with band energies, 4 runs (18 atoms, 50 k-points): from 20 s (bands at 262 k-points) to 40 s (bands at 320 k-points) on 16 vCPUs (Intel Xeon), summing to 2.0 min.", "BoltzTraP2, band interpolation and Boltzmann transport (18 atoms, 4 bands, 451 irreducible k-points): 5 s on 4 vCPUs (Intel Xeon).", "Together these used 34 vCPU-minutes."]}}